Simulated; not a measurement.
{"formula": "NaReO2F2", "space_group": "Cmcm", "property": "altermagnetism and spin splitting", "method": {"name": "r²SCAN", "program": "dft", "known_error": "Its classing of a given order agreed with a second analysis for all 137 antiferromagnets in our tests, so it is as sure as the calculated order and structure."}, "notes": ["These values belong to the calculated collinear order, which may well not be the real one, and another order would have others.", "In the calculated order, spins are opposed in all of the Re–Re pairs at 3.68 Å and in none at 3.74 Å. The real crystal's pattern can be another.", "The values leave out spin–orbit coupling.", "The remaining notes are on the crystal's structure and ground state.", "Without a U, r²SCAN can turn an insulating oxide or halide with moments into a metal.", "r²SCAN can give a metal moments that are too large, or that the real one lacks, and can choose the wrong order."], "values": {"is_altermagnet": false, "largest_spin_moment_within_a_sphere_μB": 0.26}, "structure": {"cell": {"a": 3.742, "b": 15.623, "c": 5.47}, "sites": [["Na", "4c", 0, 0.3012, 0.25], ["Re", "4c", 0, 0.0788, 0.25], ["O", "4a", 0, 0, 0], ["O", "4c", 0, 0.5883, 0.25], ["F", "8f", 0, 0.1766, 0.0055]], "relaxed_in": "r²SCAN", "starting_structure": "a guess, made by putting other elements into another crystal's structure, and relaxing or resizing it with learned potentials"}, "ground_state": {"method": "r²SCAN", "program": "dft", "energy_above_hull_meV_per_atom": 0, "magnetic_order": "antiferromagnetic"}, "notes_on_the_results": {"notes": ["It isn't an altermagnet, since an inversion takes one spin's atoms to the other's, which makes the two spins' bands the same at every k-point. None of the orders that were searched is one."]}}